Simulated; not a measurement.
{"formula": "BaNi5Sb2", "space_group": "Immm", "property": "orbital make-up of the electronic states", "method": {"name": "r²SCAN, with Löwdin's projections of the states", "program": "our DFT code", "known_error": "In our tests on 61 crystals, our DFT code and VASP agreed within 0.05 eV on a centre and 1 point on a share nine times in ten, but another choice of orbitals often changes a share by 10 to 60% of itself, and typically moves a centre by 0.1 eV, or by 0.3 for an early metal's d and 0.7 for a metal's p."}, "notes": ["Our DFT code projects the states on free atoms' orbitals, made orthogonal by Löwdin's method, and our own script averages over energy, so counts and shares are approximate.", "A shell's centre is the mean energy of the middle 80% of its filled states, over all its element's atoms, and its marks are the means around their 10% and 90% points. Its count includes its share of the bonds, so a formally empty shell has one too.", "Energies are from the Fermi level, and states are counted down to −12 eV, or −17 for Ba 5p, Sb 5s and Sb 5p. A shell may have gaps between its marks, so its centre is a mean and needn't be a level. Weight in a distant band can pull a mark far out, and the centre too.", "Densities of states are of both spins, and are converged to about 5%, except beside narrow peaks and in dips. Those at the Fermi level are averaged over about 0.1 eV, so beside a steep edge they take in its tail.", "The rest of the states lies in shells that aren't named, such as most elements' outer s, or in no orbital, as between the atoms. Most metals' empty p shells aren't projected on, so their neighbours' counts and shares take in part of that weight.", "The empty d shell of Ba is projected on for the shares, and not for the counts.", "The d shell of Ba is wide enough to take in part of the neighbours' states, so its weight at the Fermi level can be too high.", "These states are calculated without spin–orbit coupling, which would split Ba 5p and Sb 5p."], "structure": {"cell": {"a": 4.063, "b": 6.686, "c": 10.237}, "sites": [["Ba", "2a", 0, 0, 0], ["Ni", "2d", 0.5, 0, 0.5], ["Ni", "8l", 0, 0.1751, 0.3759], ["Sb", "4j", 0.5, 0, 0.2611]], "relaxed_in": "r²SCAN", "starting_structure": "a guess, made by putting other elements into a known structure and scaling its cell"}, "values": {"filled_shells": {"Ba 5p": {"electrons_per_atom": 6.0, "centre_eV": -13.06, "lower_mark_eV": -13.5, "upper_mark_eV": -11.3}, "Ni 3d": {"electrons_per_atom": 9.0, "centre_eV": -1.55, "lower_mark_eV": -3.0, "upper_mark_eV": -0.5}, "Sb 5s": {"electrons_per_atom": 1.7, "centre_eV": -10.0, "lower_mark_eV": -11.5, "upper_mark_eV": -5.5}, "Sb 5p": {"electrons_per_atom": 3.9, "centre_eV": -3.77, "lower_mark_eV": -5.8, "upper_mark_eV": -1.0}}, "states_at_the_fermi_level_per_eV_per_atom": 0.88, "mean_states_per_eV_per_atom_in_ranges_from_the_fermi_level": {"−1.5 to 0 eV": 2.08, "−0.3 to 0 eV": 1.1, "0 to 0.3 eV": 0.66, "0 to 1.5 eV": 0.48}, "shares_at_the_fermi_level_percent": {"Ni 3d": 71, "Sb 5p": 14, "Ba 5d": 6, "Sb 5s": 1, "the rest": 8}, "states_at_the_fermi_level_per_eV_per_atom_of_its_element": {"Ba 5d": 0.39, "Ni 3d": 0.99, "Sb 5s": 0.042, "Sb 5p": 0.51}}, "ground_state": {"method": "r²SCAN", "program": "our DFT code", "energy_above_hull_meV_per_atom": 237, "magnetic_order": "none"}, "notes_on_the_results": {"notes": ["Within 1.5 eV of the Fermi level the density of states, per eV and atom and averaged over about 0.1 eV, is highest (3.88) at −1.05 eV. It stays above half of that from −1.33 to −0.83 eV. Within 1.5 eV of the Fermi level it is lowest (0.32) at the upper end of that range."]}, "run_times": {"this_property": ["Our DFT code, r²SCAN single point with density of states, 2 runs (8 atoms, 10×10×10 k-mesh, 19×19×19 k-mesh for the density of states): 53 to 72 s each on 16 vCPUs.", "Of these, the runs added for the analysis of the shells (methods run: r²SCAN) used 14 vCPU-minutes.", "Of these, the runs added for the analysis of the Fermi level (methods run: r²SCAN) used 19 vCPU-minutes.", "A calculation may also rest on runs that weren't added for it."]}}